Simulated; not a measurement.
{"property": "how strain changes a point defect's energies", "host": "rock-salt MgO", "formula": "MgO", "defect": "Tc on a site of Mg", "symbol": "Tc_Mg", "method": "Plane-wave PAW DFT, in a supercell of 160 sites with one k-point away from Γ, Gaussian smearing of 0.01 eV and no symmetry, at 0 K and without vibrations, dispersion or spin–orbit coupling. Each charge starts from its own lowest site, structure and spin, which a search of many sites, rebonded shapes and random moves had found in r²SCAN and HSE06, without strain. HSE06 relaxed the atoms to 0.005 eV/Å without strain, and to 0.01 at each strain of the series. DD-r²SCAN and r²SCAN each moved the atoms again, without strain. Each method has its own lattice and elastic constants, and its cutoff's middle is 510 eV in HSE06, 570 eV in DD-r²SCAN and 570 eV in r²SCAN. DD-r²SCAN is a dielectric-dependent global hybrid on r²SCAN, whose 33.3% of exact exchange is the inverse of r²SCAN's optical permittivity. G₀W₀ gives only the slope of the host's gap, on r²SCAN's orbitals and lattice and among 6×6×6 k-points. Each relaxed cell was searched for lower electronic states, with an open shell's net spin held. A strained one starts from the unstrained structure and magnetic order, so another form may come lower under strain. Dipoles come from the stress less the perfect supercell's, averaged over the defect's own symmetry. Charged formation energies have Kumagai and Oba's correction, with r²SCAN's static permittivity and its slope in the strain. Their dipoles take the band edge's own slope, in place of the program's estimated offset.", "known_error": "Against measurements, and as a share of their mean size, HSE06 missed the volumes of 12 dopants in Si, Ge, GaAs and diamond by 20% on average, the pressure shifts of 16 levels in Si, Ge, GaAs and InP by 19%, and the traceless dipoles of 6 defects in Si and diamond by 26%, with every clear sign right. Most of those levels' shifts are largely the band's own. No other host was checked, and so no oxide or nitride.", "definitions": "Strain and stress are positive in tension. The conventional cell's a lies along x and its b in the plane of x and y, and tensors are listed as xx, yy, zz, yz, xz and xy. The elastic dipole is minus the formation energy's slope in the strain, with the atoms' chemical potentials fixed. The relaxation volume is that energy's slope in the pressure, where 1 Å³ is 6.24 meV/GPa. It's the crystal's change of volume at a fixed number of sites. An atom's listed neighbours are only its nearest, and may leave out bonds that are over about a tenth longer. A charged defect's values depend on where its electrons go, and have the Fermi level tied to the valence band's top unless they name the conduction band. Where a strain splits either edge, dipoles and slopes take its mean, while the series takes the highest valence state and the lowest conduction one. Under biaxial strain the crystal is a film on the named plane with a free face, and under uniaxial stress a bar along the named direction with free sides, both by linear elasticity. Slopes are for the printed orientation under each equivalent plane or direction. The series takes at each sign the one that lowers the energy most, as if the defect could turn. Each charge is oriented and turned by itself, so the difference of two charges' printed slopes needn't be a level's.", "notes": ["By the search it can also take the charge -1 and +3, at which it wasn't strained.", "All the methods share a supercell and k-point that needn't have the host's symmetry. Where an unpaired electron has nearly equal orbitals to choose from, that can pick one or turn the dipole."], "host_crystal": {"space_group": "Fm-3m", "a_b_c_Å": {"HSE06": [4.202, 4.202, 4.202], "DD-r²SCAN": [4.166, 4.166, 4.166], "r²SCAN": [4.204, 4.204, 4.204]}, "volume_per_atom_Å3": {"HSE06": 9.27, "DD-r²SCAN": 9.04, "r²SCAN": 9.29}, "bulk_modulus_GPa": {"HSE06": 167, "DD-r²SCAN": 181, "r²SCAN": 167}, "elastic_constants_in_HSE06_GPa": {"C11": 306, "C12": 97, "C44": 155}, "band_gap_eV": {"HSE06": 6.55, "DD-r²SCAN": 8.94, "r²SCAN": 5.69}, "gap_under_pressure_meV_per_GPa": {"HSE06": 64.5, "DD-r²SCAN": 64.7, "r²SCAN": 61.2, "G₀W₀": 73.0}, "dipole_to_add_per_unit_charge_for_the_conduction_band_in_HSE06_eV": [10.8, 10.8, 10.8, 0.0, 0.0, 0.0]}, "states": [{"charge": 2, "net_spin_μB": 3, "structure_in_HSE06": {"point_group_within_0.04_Å": "m-3m", "in_words": "One Tc has 6 O at 2.02 Å, and lies on a site of Mg, which in the perfect crystal has 6 neighbours at a mean 2.10 Å. The largest moments, in μB, are 2.31 on Tc.", "nearest_atoms_Å": ["Tc 0.00 0.00 0.00", "O -2.02 0.00 0.00", "O 0.00 2.02 0.00", "O 0.00 0.00 -2.02", "O 0.00 0.00 2.02", "O 0.00 -2.02 0.00", "O 2.02 0.00 0.00"]}, "Bader_charges_and_volumes_in_HSE06": "Tc +2.09 e and 10.2 Å³; the perfect host's Mg +1.74 e and 4.5 Å³; the perfect host's O -1.74 e and 14.1 Å³", "elastic_dipole_eV": {"HSE06": [5.3, 5.3, 5.3, 0.0, 0.0, 0.0], "DD-r²SCAN": [5.8, 5.8, 5.8, 0.0, 0.0, 0.0], "r²SCAN": [5.9, 5.9, 5.9, 0.0, 0.0, 0.0]}, "relaxation_volume_Å3": {"HSE06": 5.1, "DD-r²SCAN": 5.2, "r²SCAN": 5.7}, "relaxation_volume_with_the_Fermi_level_at_the_conduction_band_Å3": {"HSE06": 25.8, "DD-r²SCAN": 25.9, "r²SCAN": 25.3}, "slopes_of_the_formation_energy": {"meV_per_%_of_biaxial_strain": {"(0 0 1), (0 1 0), (1 0 0)": {"HSE06": -72, "DD-r²SCAN": -82, "r²SCAN": -82}}, "meV_per_%_of_strain_under_uniaxial_stress": {"[1 1 0], [1 -1 0], [1 0 -1], [0 1 1], [1 0 1], [0 1 -1]": {"HSE06": -35, "DD-r²SCAN": -38, "r²SCAN": -39}}}}, {"charge": 1, "net_spin_μB": 2, "structure_in_HSE06": {"point_group_within_0.04_Å": "4/mmm", "in_words": "One Tc has 6 O at 2.05 to 2.12 Å, and lies on a site of Mg, which in the perfect crystal has 6 neighbours at a mean 2.10 Å. The largest moments, in μB, are 1.59 on Tc.", "nearest_atoms_Å": ["Tc 0.00 0.00 0.00", "O 0.00 2.05 0.00", "O 0.00 -2.05 0.00", "O -2.12 0.00 0.00", "O 0.00 0.00 -2.12", "O 0.00 0.00 2.12", "O 2.12 0.00 0.00"]}, "Bader_charges_and_volumes_in_HSE06": "Tc +1.63 e and 11.7 Å³", "elastic_dipole_eV": {"HSE06": [3.5, 1.9, 3.5, 0.0, 0.0, 0.0], "DD-r²SCAN": [4.2, 2.4, 4.2, 0.0, 0.0, 0.0], "r²SCAN": [4.0, 2.2, 4.0, 0.0, 0.0, 0.0]}, "relaxation_volume_Å3": {"HSE06": 2.8, "DD-r²SCAN": 3.2, "r²SCAN": 3.3}, "relaxation_volume_with_the_Fermi_level_at_the_conduction_band_Å3": {"HSE06": 13.2, "DD-r²SCAN": 13.6, "r²SCAN": 13.1}, "slopes_of_the_formation_energy": {"meV_per_%_of_biaxial_strain": {"(0 0 1), (1 0 0)": {"HSE06": -31, "DD-r²SCAN": -41, "r²SCAN": -38}, "(0 1 0)": {"HSE06": -57, "DD-r²SCAN": -70, "r²SCAN": -67}}, "meV_per_%_of_strain_under_uniaxial_stress": {"[1 1 0], [1 -1 0], [0 1 1], [0 1 -1]": {"HSE06": -15, "DD-r²SCAN": -19, "r²SCAN": -18}, "[1 0 -1], [1 0 1]": {"HSE06": -27, "DD-r²SCAN": -33, "r²SCAN": -32}}}}, {"charge": 0, "net_spin_μB": 1, "structure_in_HSE06": {"point_group_within_0.04_Å": "4/mmm", "in_words": "One Tc has 6 O at 2.15 to 2.21 Å and 12 Mg at 2.97 to 2.99 Å, and lies on a site of Mg, which in the perfect crystal has 6 neighbours at a mean 2.10 Å. The largest moments, in μB, are 0.81 on Tc.", "nearest_atoms_Å": ["Tc 0.00 0.00 0.00", "O 0.00 -2.15 0.00", "O 2.15 0.00 0.00", "O -2.15 0.00 0.00", "O 0.00 2.15 0.00", "O 0.00 0.00 -2.21", "O 0.00 0.00 2.21", "Mg -2.09 0.00 2.10", "Mg 0.00 -2.09 2.10", "Mg 2.09 0.00 2.10", "Mg 0.00 -2.09 -2.10", "Mg 2.09 0.00 -2.10", "Mg 0.00 2.09 2.10", "Mg -2.09 0.00 -2.10", "Mg 0.00 2.09 -2.10", "Mg 2.11 2.11 0.00", "Mg 2.11 -2.11 0.00", "Mg -2.11 2.11 0.00", "Mg -2.11 -2.11 0.00"]}, "Bader_charges_and_volumes_in_HSE06": "Tc +1.10 e and 13.5 Å³", "elastic_dipole_eV": {"HSE06": [2.3, 2.3, 4.2, 0.0, 0.0, 0.0], "DD-r²SCAN": [3.2, 3.2, 5.2, 0.0, 0.0, 0.0], "r²SCAN": [2.6, 2.6, 4.6, 0.0, 0.0, 0.0]}, "relaxation_volume_Å3": {"HSE06": 2.8, "DD-r²SCAN": 3.4, "r²SCAN": 3.2}, "slopes_of_the_formation_energy": {"meV_per_%_of_biaxial_strain": {"(0 0 1)": {"HSE06": -20, "DD-r²SCAN": -33, "r²SCAN": -24}, "(0 1 0), (1 0 0)": {"HSE06": -50, "DD-r²SCAN": -64, "r²SCAN": -56}}, "meV_per_%_of_strain_under_uniaxial_stress": {"[1 1 0], [1 -1 0]": {"HSE06": -10, "DD-r²SCAN": -15, "r²SCAN": -12}, "[1 0 -1], [0 1 1], [1 0 1], [0 1 -1]": {"HSE06": -24, "DD-r²SCAN": -30, "r²SCAN": -27}}}}], "levels": [{"transition": "(+2/+1)", "above_the_valence_band_eV": {"HSE06": 2.93, "DD-r²SCAN": 3.97, "r²SCAN": 2.34}, "growth_of_its_distance_from_the_valence_band_meV_per_GPa": {"HSE06": -14, "DD-r²SCAN": -12, "r²SCAN": -15}, "growth_of_its_distance_from_the_conduction_band_meV_per_GPa": {"HSE06": 79, "DD-r²SCAN": 77, "r²SCAN": 76}}, {"transition": "(+1/0)", "above_the_valence_band_eV": {"HSE06": 4.1, "DD-r²SCAN": 5.25, "r²SCAN": 3.42}, "growth_of_its_distance_from_the_valence_band_meV_per_GPa": {"HSE06": 0, "DD-r²SCAN": 1, "r²SCAN": -1}, "growth_of_its_distance_from_the_conduction_band_meV_per_GPa": {"HSE06": 64, "DD-r²SCAN": 63, "r²SCAN": 62}}], "agreement_of_the_methods": "Each of the defect's volumes and slopes has 3 methods. Of the 18 that aren't close to zero, they agree on every sign, and their range is a median 16% of the largest size. They agree on the order of the charges' volumes.", "series_in_HSE06": {"hydrostatic_pressure": {"volume_change_%": [-1.5, 0.0, 1.5], "pressure_GPa": [2.59, 0.0, -2.42], "band_gap_eV": [6.718, 6.554, 6.395], "charge_+2": {"change_in_formation_energy_meV": [82, 0, -78], "the_same_at_the_conduction_band_meV": [409, 0, -397], "mean_distance_from_Tc_to_its_6_nearest_O_Å": [2.016, 2.021, 2.026]}, "charge_+1": {"change_in_formation_energy_meV": [47, 0, -42], "the_same_at_the_conduction_band_meV": [210, 0, -202], "mean_distance_from_Tc_to_its_6_nearest_O_Å": [2.086, 2.093, 2.1]}, "charge_0": {"change_in_formation_energy_meV": [46, 0, -42], "mean_distance_from_Tc_to_its_6_nearest_O_Å": [2.159, 2.168, 2.176]}, "(+2/+1)_above_the_valence_band_eV": [2.899, 2.934, 2.97], "(+1/0)_above_the_valence_band_eV": [4.104, 4.104, 4.104]}, "biaxial_strain_on_(0 0 1)_unless_another_is_named": {"strain_%": [-2.0, -1.0, 0.0, 1.0, 2.0], "stress_GPa": [-7.76, -3.63, 0.0, 3.2, 6.02], "volume_change_per_unit_strain": 1.36, "band_gap_eV": [6.792, 6.671, 6.554, 6.392, 6.232], "rise_of_the_valence_top_beyond_its_mean_slope_meV": [51, 29, 0, 15, 28], "charge_+2": {"change_in_formation_energy_meV": [254, 131, 0, -42, -88], "the_same_at_the_conduction_band_meV": [730, 365, 0, -367, -733], "mean_distance_from_Tc_to_its_6_nearest_O_Å": [2.011, 2.016, 2.021, 2.025, 2.028]}, "charge_+1": {"plane": ["(0 0 1)", "(0 0 1)", null, "(0 1 0)", "(0 1 0)"], "change_in_formation_energy_meV": [136, 65, 0, -38, -69], "the_same_at_the_conduction_band_meV": [374, 182, 0, -200, -392], "mean_distance_from_Tc_to_its_6_nearest_O_Å": [2.081, 2.087, 2.093, 2.1, 2.107]}, "charge_0": {"plane": ["(0 0 1)", "(0 0 1)", null, "(0 1 0)", "(0 1 0)"], "change_in_formation_energy_meV": [69, 27, 0, -44, -76], "mean_distance_from_Tc_to_its_6_nearest_O_Å": [2.153, 2.16, 2.168, 2.176, 2.184]}, "(+2/+1)_above_the_valence_band_eV": [2.816, 2.868, 2.934, 2.939, 2.953], "(+1/0)_above_the_valence_band_eV": [4.037, 4.066, 4.104, 4.098, 4.098]}, "uniaxial_stress_along_[1 1 0]_unless_another_is_named": {"strain_%": [-1.0, 0.0, 1.0], "stress_GPa": [-3.36, 0.0, 3.15], "volume_change_per_unit_strain": 0.65, "band_gap_eV": [6.59, 6.554, 6.438], "rise_of_the_valence_top_beyond_its_mean_slope_meV": [33, 0, 45], "charge_+2": {"change_in_formation_energy_meV": [100, 0, 56], "the_same_at_the_conduction_band_meV": [171, 0, -177], "mean_distance_from_Tc_to_its_6_nearest_O_Å": [2.018, 2.021, 2.023]}, "charge_+1": {"direction": ["[1 1 0]", null, "[1 0 -1]"], "change_in_formation_energy_meV": [48, 0, 17], "the_same_at_the_conduction_band_meV": [84, 0, -99], "mean_distance_from_Tc_to_its_6_nearest_O_Å": [2.09, 2.093, 2.096]}, "charge_0": {"direction": ["[1 1 0]", null, "[1 0 -1]"], "change_in_formation_energy_meV": [10, 0, -25], "mean_distance_from_Tc_to_its_6_nearest_O_Å": [2.164, 2.168, 2.172]}, "(+2/+1)_above_the_valence_band_eV": [2.883, 2.934, 2.896], "(+1/0)_above_the_valence_band_eV": [4.067, 4.104, 4.062]}}, "run_times": ["HSE06 relaxation and search for lower states of the perfect supercell, in the DFT code (160 atoms): 27 s on one H100.", "HSE06 relaxation and search for lower states, in the DFT code, 3 runs (160 atoms): 30 to 54 s each on one H100.", "HSE06 relaxations and searches for lower states under strain of the perfect supercell, in the DFT code (160 atoms): 40 s on one H100.", "HSE06 relaxations and searches for lower states under strain of the perfect supercell, in the DFT code, 4 runs (160 atoms): 38 to 82 s each on one H200.", "HSE06 relaxations and searches for lower states under strain, in the DFT code, 3 runs (160 atoms): 151 to 314 s each on one H100.", "DD-r²SCAN relaxation and search for lower states of the perfect supercell, in the DFT code (160 atoms): 33 s on one H200.", "DD-r²SCAN relaxation and search for lower states, in the DFT code, 3 runs (160 atoms): 40 to 88 s each on one H100.", "r²SCAN relaxation and search for lower states of the perfect supercell, in the DFT code (160 atoms): 104 s on 8 vCPUs (AMD EPYC).", "r²SCAN relaxation and search for lower states, in the DFT code, 3 runs (160 atoms): 258 to 917 s each on 8 vCPUs (AMD EPYC, Intel Xeon)."]}